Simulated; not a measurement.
{"reaction": "TiHCl3 + BH3 → TiH2Cl2 + BH2Cl", "what": "Exchange of ligands in the gas: Cl on Ti changes places with H on the B of BH3.", "about": "One reaction of two uncharged molecules in the gas. The first is a precursor for atomic layer or chemical vapour deposition, a fragment of one or the product of its earlier exchanges, and the other a co-reactant, etchant, by-product or radical that it may meet. Such reactions run where doses overlap, and are only analogues of those on a surface. The reaction was listed by rule, so the same pair may react faster in another way, and its molecules may never have been made. Each is taken as a monomer, though some, such as BH3 and many of Al's, dimerise. Formulas show which atoms are joined, and no multiple bonds.", "method": {"program": "PySCF 2.15.1, in Gaussian basis sets with density fitting. Elements beyond Kr have scalar-relativistic core potentials, and lighter ones no relativity.", "search": "The learned potential OrbMol-v2 searched each molecule's shapes, conformers and spins. It sought the path from random guesses with the bonds half made, and by drawing the free molecules together, and followed each saddle down on both sides. Isomers of one complex are taken to interconvert freely.", "structures": "The lowest few forms of each molecule and the lowest path's saddles were relaxed in ωB97X-D3(BJ), in def2-TZVP with def2-SVP on C and H. So were that path's intermediates, and the reactants' complex and the deepest one where the potential binds them by over 34 kJ/mol, in one whole spin. That functional also gave the harmonic vibrations (by finite differences), the dipoles, the Mayer bond orders and the Hirshfeld charges, whose free atoms are spherical, spin-restricted Hartree–Fock ones.", "energies": "Single points on those structures in def2-TZVPD, with no counterpoise correction. ωB97M-V is the main method, and each molecule has the spin that is lowest in it. Open shells are unrestricted, and so is a singlet saddle, pair's complex or molecule with a partly filled d shell, where ωB97X-D3(BJ) finds that lower. Those states were tested for stability only in that functional, from which the others start. The d⁰ molecules of Cr, Ru and Os were tested too, unless a doubt says otherwise, but are taken as open shells only where all four functionals prefer that by 8 kJ/mol or more, since exact exchange favours it. Other singlet molecules are restricted and untested. r²SCAN has no exact exchange, and usually puts barriers too low. Spin–orbit coupling is left out, but for the levels of free O, OH and halogen atoms, which are from separate first-order PBE0 runs in our DFT code.", "CCSD(T)": "On restricted Hartree–Fock orbitals with a frozen core, in def2-TZVPP, plus MP2's change on going to def2-QZVPP. It isn't extrapolated to a complete basis. Transition metals' outer s and p shells, and the d shells of Ga to Br and In to I, are correlated in these valence bases with no counterpoise correction, which overbinds their saddles and complexes (by up to 26 kJ/mol, or 39%, in a few tests in MP2).", "thermal_terms": "Ideal gases at 1 bar, of rigid rotors with unscaled harmonic vibrations, each in one conformer. The entropy of modes under about 100 cm⁻¹ is damped by Grimme's formula. All the methods share these terms.", "rates": "Transition-state theory from the free reactants over each saddle, with Eckart's tunnelling. That is in series with their meeting, as hard spheres 5 Å across, and with the products' parting, by detailed balance with such a meeting (or for a single product, with its falling apart at kT/h). They're forward rates, in the limit of high pressure, with any complex in a steady state. An error of 10 kJ/mol changes one eightfold at 300 °C. The shared entropies' error can be tenfold too, and isn't in the spread."}, "known_errors": ["Against measurements on small molecules, ωB97M-V missed three of our five marks. Its reaction enthalpies are off by 7 kJ/mol on average (8%) in 27 cases with no transition metal, which passed, and by 20 (24%) in 14 with one, which missed. Its 16 rates of abstraction are off threefold on average, which passed. Its 12 other rates are off twentyfold, and their changes between like cases by 106%, which missed. The worst are its only two of transition metals: Ti(NMe2)4 with NH3 is ten million times too slow, for no known reason, and Fe(CO)4 with H2, which changes spin, 20,000 times too fast. Its 20 activation energies are off by 7 kJ/mol (42%), which missed. In that order CCSD(T), which lacks that Ti case, is off by 6%, 16%, elevenfold, eightfold and 21%. Four more cases have no calculated rate. Nearly all the rates are of silanes and germanes, and none is of Mo, W, Ru, Rh or Ir, nor of an exchange between centres, a silylation, an addition to an oxo or a transfer of O.", "In 47 random cases with a rate, most of them small, a separate search from other random starts gave one over ten times higher in 1 (2%), by 300,000 times, and over ten times lower in 2.", "DFT refines only the potential's lowest saddle for a stage, unless that fails. "], "molecules": {"TiHCl3": {"spin": "singlet", "reacting_bonds": ["Ti–Cl 2.16 Å, order 1.17"], "dipole_D": 0.0, "symmetry_number": 3}, "BH3": {"spin": "singlet", "reacting_bonds": ["B–H 1.20 Å, order 0.98"], "charges_e": ["B +0.18"], "dipole_D": 0.0, "symmetry_number": 6}, "TiH2Cl2": {"spin": "singlet", "reacting_bonds": ["Ti–H 1.67 Å, order 0.97"], "dipole_D": 0.38, "symmetry_number": 2}, "BH2Cl": {"spin": "singlet", "reacting_bonds": ["B–Cl 1.74 Å, order 1.32"], "charges_e": ["B +0.17"], "dipole_D": 0.64, "symmetry_number": 2}}, "reaction_enthalpy_at_298_K_kJ_mol": {"ωB97M-V": 89.1, "PW6B95-D3(BJ)": 96.0, "PBE0-D3(BJ)": 95.9, "r²SCAN-D4": 105.4, "CCSD(T)": 104.8, "range": "16.3 kJ/mol, 17% of their mean size", "signs": "agree"}, "of_which_zero_point_kJ_mol": -2.3, "reaction_entropy_at_298_K_J_mol_K": 19.4, "ωB97M-V_reaction_free_energy_at_1_bar_kJ_mol": {"100 °C": 81.7, "200 °C": 79.5, "300 °C": 77.3, "400 °C": 75.0}, "paths": [{"whole_spin": "singlet", "tries": 64, "path": "The lowest found. A lower one may exist.", "stages": [{"no_barrier": "On the potential the free reactants can fall together into an intermediate with both the old and the new bonds with no barrier. ωB97X-D3(BJ) single points at 19 places on that approach, from +1 to -104 kJ/mol over those molecules in their lowest spins, show none over 4 kJ/mol, though one between two of them wouldn't show, and that functional and basis tend to bind more than ωB97M-V does."}, {"no_barrier": "On the potential the free products can fall together into an intermediate with both the old and the new bonds with no barrier. ωB97X-D3(BJ) single points at 26 places on that approach, from +0 to -193 kJ/mol over those molecules in their lowest spins, show none over 4 kJ/mol, though one between two of them wouldn't show, and that functional and basis tend to bind more than ωB97M-V does."}], "lowest_complexes_found": [{"what": "the reactants' complex", "enthalpy_over_the_free_reactants_at_298_K_kJ_mol": {"ωB97M-V": -170.5, "PW6B95-D3(BJ)": -194.5, "PBE0-D3(BJ)": -202.1, "r²SCAN-D4": -204.5, "range": "34.0 kJ/mol, 18% of their mean size", "signs": "agree"}, "entropy_at_298_K_J_mol_K": -159.8, "parting": ["Ti–Cl 2.17 Å, order 1.22", "B–H 1.25 Å, order 0.67"], "forming": ["Ti–H 1.94 Å, order 0.29", "B–Cl 3.51 Å, order 0.00"], "other_bonds_between_the_two": ["Ti–B 2.11 Å, order 0.70", "Ti–H 1.94 Å, order 0.28", "H–B 1.25 Å, order 0.67"], "charge_on_the_first_reactants_atoms_e": 0.08}, {"what": "an intermediate with both the old and the new bonds", "enthalpy_over_the_free_reactants_at_298_K_kJ_mol": {"ωB97M-V": -84.0, "PW6B95-D3(BJ)": -97.1, "PBE0-D3(BJ)": -101.8, "r²SCAN-D4": -92.9, "range": "17.8 kJ/mol, 19% of their mean size", "signs": "agree"}, "entropy_at_298_K_J_mol_K": -151.2, "parting": ["Ti–Cl 2.41 Å, order 0.55", "B–H 1.25 Å, order 0.73"], "forming": ["Ti–H 1.99 Å, order 0.24", "B–Cl 1.92 Å, order 0.81"], "other_bonds_between_the_two": ["Ti–B 2.22 Å, order 0.45", "Ti–H 1.99 Å, order 0.24"], "charge_on_the_first_reactants_atoms_e": 0.07}]}], "rates": {"no_saddle": "The methods enter only by the reaction's free energy, so their agreement says nothing of the rate's error.", "°C": [100, 200, 300, 400], "log10_rate_constant_cm3_per_molecule_and_s": {"ωB97M-V": [-20.9, -18.2, -16.4, -15.1], "PW6B95-D3(BJ)": [-21.8, -18.9, -17.0, -15.7], "PBE0-D3(BJ)": [-21.8, -18.9, -17.0, -15.6], "r²SCAN-D4": [-23.1, -19.9, -17.9, -16.4], "CCSD(T)": [-23.1, -19.9, -17.8, -16.3], "range": [2.2, 1.7, 1.5, 1.3]}, "ωB97M-V_log10_chance_per_collision": [-11.7, -9.0, -7.3, -6.0], "ωB97M-V_limited_at_300_°C_by": "the products' parting, so this is only a ceiling, and the need to line up can make the real rate far lower"}, "doubts": ["Some of these results are doubtful; see the notes after them."], "notes_on_the_results": {"doubts": ["At 100 °C and 1 bar a complex's free energy in ωB97M-V is 111 kJ/mol under both the free reactants' and the products'. So once collisions have cooled it the pair can be held there, and the products may come far more slowly than this rate, which counts only free reactants."]}, "run_times": ["search over shapes, conformers and spins, with the learned potential OrbMol-v2, 4 runs (4 to 5 atoms): 12 to 32 s each on 4 vCPUs (AMD EPYC, Intel Xeon).", "ωB97X-D3(BJ) relaxations and vibrations, and single points in four functionals, in PySCF (5 atoms): 83 s on 8 vCPUs (AMD EPYC).", "ωB97X-D3(BJ) relaxations and vibrations, and single points in four functionals, in PySCF, 3 runs (4 to 5 atoms): 14 to 83 s each on 4 vCPUs (AMD EPYC, Intel Xeon).", "search for a reaction's path, with the learned potential OrbMol-v2 (9 atoms): 159 s on 16 vCPUs (AMD EPYC).", "ωB97X-D3(BJ) single points along a path, in PySCF, 2 runs (9 atoms): 203 to 358 s each on 8 vCPUs (AMD EPYC).", "ωB97X-D3(BJ) relaxation of a complex, its vibrations, and single points in four functionals, in PySCF, 2 runs (9 atoms): 235 to 502 s each on 8 vCPUs (AMD EPYC).", "CCSD(T) in a triple-zeta basis, and MP2 in that and a quadruple-zeta one, in PySCF (5 atoms): 206 s on 8 vCPUs (Intel Xeon).", "CCSD(T) in a triple-zeta basis, and MP2 in that and a quadruple-zeta one, in PySCF, 3 runs (4 to 5 atoms): 5 to 156 s each on 4 vCPUs (AMD EPYC)."]}